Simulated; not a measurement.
{"formula": "LaPd3P", "space_group": "Aea2", "property": "orbital make-up of the electronic states", "method": {"name": "r²SCAN, with Löwdin's projections of the states", "program": "our DFT code", "known_error": "In our tests on 61 crystals, our DFT code and VASP agreed within 0.05 eV on a centre and 1 point on a share nine times in ten, but another choice of orbitals often changes a share by 10 to 60% of itself, and typically moves a centre by 0.1 eV, or by 0.3 for an early metal's d and 0.7 for a metal's p."}, "notes": ["Our DFT code projects the states on free atoms' orbitals, made orthogonal by Löwdin's method, and our own script averages over energy, so counts and shares are approximate.", "A shell's centre is the mean energy of the middle 80% of its filled states, over all its element's atoms, and its marks are the means around their 10% and 90% points. Its count includes its share of the bonds, so a formally empty shell has one too.", "Energies are from the Fermi level, and states are counted down to −12 eV, or −17 for La 5d and P 3p. A shell may have gaps between its marks, so its centre is a mean and needn't be a level. Weight in a distant band can pull a mark far out, and the centre too.", "Densities of states are of both spins, and are converged to about 5%, except beside narrow peaks and in dips. Those at the Fermi level are averaged over about 0.1 eV, so beside a steep edge they take in its tail.", "The rest of the states lies in shells that aren't named, such as most elements' outer s, or in no orbital, as between the atoms. Most metals' empty p shells aren't projected on, so their neighbours' counts and shares take in part of that weight.", "The d shell of La is wide enough to take in part of the neighbours' states, so its weight in the filled states and at the Fermi level can be too high.", "The f shell of La is empty in the free atom, so its count is mixed in from other states, and its weight in the filled states and at the Fermi level depends much on the projection."], "values": {"filled_shells": {"La 5d": {"electrons_per_atom": 1.9, "centre_eV": -2.99, "lower_mark_eV": -6.0, "upper_mark_eV": -0.5}, "La 4f": {"electrons_per_atom": 0.2, "centre_eV": -2.53, "lower_mark_eV": -4.6, "upper_mark_eV": -0.6}, "Pd 4d": {"electrons_per_atom": 9.2, "centre_eV": -3.3, "lower_mark_eV": -5.1, "upper_mark_eV": -1.8}, "P 3p": {"electrons_per_atom": 3.7, "centre_eV": -4.46, "lower_mark_eV": -6.6, "upper_mark_eV": -0.8}}, "states_at_the_fermi_level_per_eV_per_atom": 0.19, "mean_states_per_eV_per_atom_in_ranges_from_the_fermi_level": {"−1.5 to 0 eV": 0.49, "−0.3 to 0 eV": 0.33, "0 to 0.3 eV": 0.18, "0 to 1.5 eV": 0.45}, "shares_at_the_fermi_level_percent": {"Pd 4d": 38, "La 5d": 22, "P 3p": 20, "La 4f": 2, "the rest": 18}, "states_at_the_fermi_level_per_eV_per_atom_of_its_element": {"La 5d": 0.2, "La 4f": 0.019, "Pd 4d": 0.12, "P 3p": 0.19}}, "structure": {"cell": {"a": 9.033, "b": 9.138, "c": 9.085}, "sites": [["La", "4a", 0, 0, 0], ["La", "4a", 0, 0, 0.4587], ["Pd", "8b", 0.0518, 0.2261, 0.7161], ["Pd", "8b", 0.2182, 0.448, 0.2269], ["Pd", "8b", 0.2233, 0.2476, 0.9934], ["P", "8b", 0.1914, 0.1884, 0.2545]], "relaxed_in": "r²SCAN", "starting_structure": "a guess, made by putting other elements into another crystal's structure, and relaxing or resizing it with learned potentials"}, "ground_state": {"method": "r²SCAN", "program": "our DFT code", "energy_above_hull_meV_per_atom": 0, "magnetic_order": "none"}, "notes_on_the_results": {"notes": ["Within 1.5 eV of the Fermi level the density of states, per eV and atom and averaged over about 0.1 eV, is highest (0.80) at +1.45 eV. Within 1.5 eV of the Fermi level it is lowest (0.15) at +0.05 eV."]}, "run_times": {"this_property": ["Our DFT code, r²SCAN single point with density of states (20 atoms, 144 k-points, 800-point k-mesh for the density of states): 1.9 min on 16 vCPUs (AMD EPYC)."]}}